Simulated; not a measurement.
{"formula": "MgHgSe2", "space_group": "P-4m2", "property": "orbital make-up of the electronic states", "method": {"name": "r²SCAN+rVV10, with Löwdin's projections of the states", "program": "our DFT code", "known_error": "In our tests on 61 crystals, our DFT code and VASP agreed within 0.05 eV on a centre and 1 point on a share nine times in ten, but another choice of orbitals often changes a share by 10 to 60% of itself, and typically moves a centre by 0.1 eV, or by 0.3 for an early metal's d and 0.7 for a metal's p."}, "notes": ["Our DFT code projects the states on free atoms' orbitals, made orthogonal by Löwdin's method, and our own script averages over energy, so counts and shares are approximate.", "A shell's centre is the mean energy of the middle 80% of its filled states, over all its element's atoms, and its marks are the means around their 10% and 90% points. Its count includes its share of the bonds, so a formally empty shell has one too.", "Energies are from the valence-band top, and states are counted down to −17 eV. A shell may have gaps between its marks, so its centre is a mean and needn't be a level. Weight in a distant band can pull a mark far out, and the centre too.", "The shares of the highest filled and the lowest empty state are means over any states that are degenerate with them. Those within 0.3 eV can differ, since a flatter band nearby can outweigh that state.", "These states are calculated without spin–orbit coupling, which would split Hg 5d and Se 4p.", "The remaining notes are on the crystal's structure and ground state.", "Without spin–orbit coupling, a narrow gap in r²SCAN+rVV10 of a compound of Sb, Te, Hg or Tl can be too wide as well as too narrow."], "caution": "Some of these results are doubtful; see the notes after them.", "values": {"filled_shells": {"Hg 5d": {"electrons_per_atom": 10.0, "centre_eV": -6.15, "lower_mark_eV": -6.5, "upper_mark_eV": -5.0}, "Se 4p": {"electrons_per_atom": 5.2, "centre_eV": -1.97, "lower_mark_eV": -4.8, "upper_mark_eV": -0.6}}, "shares_within_0.3_eV_of_the_valence_band_top_percent": {"Se 4p": 89, "Hg 5d": 8, "the rest": 3}, "shares_within_0.3_eV_of_the_conduction_band_bottom_percent": {"Se 4p": 20, "Hg 5d": 1, "the rest": 79}, "shares_of_the_highest_filled_state_percent": {"Se 4p": 90, "Hg 5d": 9, "the rest": 2}, "shares_of_the_lowest_empty_state_percent": {"Se 4p": 12, "the rest": 87}}, "structure": {"cell": {"a": 4.298, "c": 5.941}, "sites": [["Mg", "1a", 0, 0, 0], ["Hg", "1c", 0.5, 0.5, 0.5], ["Se", "2g", 0, 0.5, 0.2355]], "relaxed_in": "r²SCAN+rVV10", "starting_structure": "a guess, made by putting other elements into a structure that a learned potential had relaxed, and scaling its cell"}, "ground_state": {"method": "r²SCAN+rVV10", "program": "our DFT code", "energy_above_hull_meV_per_atom": 37, "magnetic_order": "none"}, "notes_on_the_results": {"notes": ["At the conduction-band bottom the band is so light that few k-points lie near it, so the shares within 0.3 eV of it may be off by 10 points.", "The rest of the states lies in shells that aren't named, such as most elements' outer s, or in no orbital, as between the atoms. At the conduction-band bottom it is so large that the named shells are a poor description. Most metals' empty p shells aren't projected on, so their neighbours' counts and shares take in part of that weight."]}, "run_times": {"this_property": ["Our DFT code, r²SCAN+rVV10 single point with density of states (4 atoms, 180 k-points, 1,690-point k-mesh for the density of states): 29 s on 4 vCPUs (AMD EPYC)."]}}